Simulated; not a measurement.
{"formula": "Pd2AgGe4", "space_group": "R-3m", "property": "orbital make-up of the electronic states", "method": {"name": "r²SCAN, with Löwdin's projections of the states", "program": "our DFT code", "known_error": "In our tests on 61 crystals, our DFT code and VASP agreed within 0.05 eV on a centre and 1 point on a share nine times in ten, but another choice of orbitals often changes a share by 10 to 60% of itself, and typically moves a centre by 0.1 eV, or by 0.3 for an early metal's d and 0.7 for a metal's p."}, "notes": ["Our DFT code projects the states on free atoms' orbitals, made orthogonal by Löwdin's method, and our own script averages over energy, so counts and shares are approximate.", "A shell's centre is the mean energy of the middle 80% of its filled states, over all its element's atoms, and its marks are the means around their 10% and 90% points. Its count includes its share of the bonds, so a formally empty shell has one too.", "Energies are from the Fermi level, and states are counted down to −12 eV, or −17 for Ge 4s and Ge 4p. A shell may have gaps between its marks, so its centre is a mean and needn't be a level. Weight in a distant band can pull a mark far out, and the centre too.", "Densities of states are of both spins, and are converged to about 5%, except beside narrow peaks and in dips. Those at the Fermi level are averaged over about 0.1 eV, so beside a steep edge they take in its tail.", "The rest of the states lies in shells that aren't named, such as most elements' outer s, or in no orbital, as between the atoms. Most metals' empty p shells aren't projected on, so their neighbours' counts and shares take in part of that weight."], "structure": {"cell": {"a": 4.05, "c": 27.055}, "sites": [["Pd", "6c", 0, 0, 0.1014], ["Ag", "3a", 0, 0, 0], ["Ge", "6c", 0, 0, 0.197], ["Ge", "6c", 0, 0, 0.3899]], "relaxed_in": "r²SCAN", "starting_structure": "a guess, made by putting other elements into a known structure and scaling its cell"}, "values": {"filled_shells": {"Pd 4d": {"electrons_per_atom": 9.2, "centre_eV": -4.09, "lower_mark_eV": -6.2, "upper_mark_eV": -2.3}, "Ag 4d": {"electrons_per_atom": 9.7, "centre_eV": -5.11, "lower_mark_eV": -5.9, "upper_mark_eV": -3.7}, "Ge 4s": {"electrons_per_atom": 1.6, "centre_eV": -8.41, "lower_mark_eV": -10.9, "upper_mark_eV": -2.1}, "Ge 4p": {"electrons_per_atom": 2.6, "centre_eV": -3.48, "lower_mark_eV": -7.5, "upper_mark_eV": -0.7}}, "states_at_the_fermi_level_per_eV_per_atom": 0.39, "mean_states_per_eV_per_atom_in_ranges_from_the_fermi_level": {"−1.5 to 0 eV": 0.4, "−0.3 to 0 eV": 0.36, "0 to 0.3 eV": 0.37, "0 to 1.5 eV": 0.38}, "shares_at_the_fermi_level_percent": {"Ge 4p": 62, "Pd 4d": 16, "Ge 4s": 12, "Ag 4d": 4, "the rest": 6}, "states_at_the_fermi_level_per_eV_per_atom_of_its_element": {"Pd 4d": 0.22, "Ag 4d": 0.11, "Ge 4s": 0.08, "Ge 4p": 0.42}}, "ground_state": {"method": "r²SCAN", "program": "our DFT code", "energy_above_hull_meV_per_atom": 176, "magnetic_order": "none"}, "notes_on_the_results": {"notes": ["Within 1.5 eV of the Fermi level the density of states, per eV and atom and averaged over about 0.1 eV, is highest (0.50) at +1.00 eV. Within 1.5 eV of the Fermi level it is lowest (0.29) at the upper end of that range."]}, "run_times": {"this_property": ["Our DFT code, r²SCAN single point with density of states (7 atoms, 10×10×10 k-mesh, 19×19×19 k-mesh for the density of states): 28 s on 16 vCPUs (AMD EPYC)."]}}